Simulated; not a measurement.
{"title": "Diffusion of V through Mo₃Si, as an interstitial", "series": ["Guests in Mo₃Si, between the sites", "V in silicides, between the sites"], "method": "Plane-wave PAW DFT in our DFT code, in a neutral periodic cell of the ideal crystal, of fixed size, at 0 K, with no zero-point energy or spin–orbit coupling. The learned potential PET-MAD-S 1.6 proposed starting structures, and gives none of the values. r²SCAN relaxed them with quicker settings: a 2×2×2 k-mesh, a smearing of 0.2 eV, coarser grids, larger cores for a host's late metals, and plane waves that fade out around 390 eV. r²SCAN's energies are single points at those structures, on a 5×5×5 mesh (interpolated from a coarser one) with that cutoff at 450 eV and a search for lower electronic and magnetic states, and are extrapolated from a smearing of 0.1 eV to none. PBEsol, RPBE and optB86b-vdW gave single points on the coarse mesh, with spin only where r²SCAN has moments and with those structures stretched to each one's own lattice, and take r²SCAN's correction for the mesh.", "search": "The potential found 11 forms and tried 54 paths between them. r²SCAN then made 24 relaxations, screened the saddles that could matter by single points, and made 19 climbing-image elastic bands, from bent starts. No saddle's vibrations were calculated. The search lets the guest push out a host atom that stays near, but adds no other defect to the ideal crystal. This is diffusion through the perfect lattice, while in a real film grain boundaries are often much faster.", "definitions": "The migration barrier is the highest saddle of the lowest path found on which the guest can travel without end, over the defect's lowest form. The highest saddle over the guest's own element is the solution energy plus the barrier. The guest comes from body-centred cubic V. A relaxation volume is by how much the defect would swell a free crystal, and directions are on the conventional cell's three axes.", "known_errors": "Interstitials' barriers in compounds haven't been checked against measurements. In tests, a final mesh 1.6 times as dense moved 9 barriers by 0.01 eV on average (0.4% of their size, and 0.03 eV at most), and 21 vacancies' formation energies by 0.03 eV on average (1.4% of their size, and 0.13 eV at most). Cells of twice the size moved 14 barriers by 0.09 eV on average (3.0% of their size, and 0.39 eV at most), and 12 vacancies' formation energies by 0.07 eV on average (2.3% of their size, and 0.29 eV at most). VASP in our DFT code's place moved 7 barriers by 0.01 eV on average (0.3% of their size, and 0.02 eV at most), and 4 vacancies' formation energies by 0.01 eV on average (0.3% of their size, and 0.02 eV at most). The search can miss a lower path or form. Of 53 routes that a test searched again, twice as hard and with other potentials, 4 ended with a saddle or a resting form over 0.1 eV lower, and 2 with one that much higher, by up to 23% of the barrier. ", "host": {"name": "Mo₃Si", "structure": "Cr₃Si type (A15)", "space_group": "Pm-3n (223)", "r²SCAN lattice constants, Å": [4.884, 4.884, 4.884], "r²SCAN bulk modulus, GPa": 264, "supercell": "128 sites, at least 13.81 Å from their images", "formation energy, eV per atom": {"r²SCAN": -0.33, "PBEsol": -0.37, "RPBE": -0.31, "optB86b-vdW": -0.31}, "r²SCAN mean Bader charges, e": {"Mo": 0.21, "Si": -0.62}, "r²SCAN chemical potentials, in eV from the pure elements'": {"Mo-rich": {"Mo": 0.0, "Si": -1.32}, "Si-rich": {"Mo": -0.44, "Si": 0.0}}}, "values": {"solution energy, eV": {"r²SCAN": 6.32, "PBEsol": 6.21, "RPBE": 5.91, "optB86b-vdW": 5.93}, "directions": "That barrier is for travel in all three dimensions."}, "the lowest form, in r²SCAN": {"form": "The guest lies off the sites, 1.73 Å from the nearest.", "guest's nearest atoms' distances, Å": {"Mo": [2.23, 2.23, 2.24, 2.86, 2.87, 2.88], "Si": [2.29, 2.44]}, "guest's Bader charge, e": 0.47, "guest's Bader volume, Å³": 9.7, "guest's moment, μB": 0.0, "relaxation volume, Å³": 20.1, "atoms around the guest (x y z from it, Å)": "Mo -1.40 -1.73 -0.14; Mo 1.73 -0.14 1.40; Mo 0.14 1.42 -1.72; Si -1.31 1.33 1.32; Si 1.41 -1.39 -1.41; Mo -1.09 -1.32 2.29; Mo -2.29 1.11 -1.33; Mo 1.33 2.30 1.10; Mo -1.09 -1.30 -2.53; Mo 1.32 -2.52 1.10; Mo 2.54 1.11 -1.31"}, "run_times": ["r²SCAN relaxation of the perfect supercell, in our DFT code (128 atoms): 153 s on 16 vCPUs (Intel Xeon).", "r²SCAN single points at the full cutoff, on the fine mesh with a search for lower electronic states, and on the coarse mesh, in our DFT code, 4 runs (128 to 129 atoms): 44 to 72 s each on one H100.", "single points in PBEsol, RPBE, optB86b-vdW, in our DFT code, 2 runs (128 to 129 atoms): 12 to 24 s each on one H100.", "relaxations of a reference crystal or molecule in each functional, in our DFT code, 8 runs (1 to 8 atoms): 5 to 21 s each on 8 vCPUs (AMD EPYC).", "a search for forms and paths with the learned potential PET-MAD-S 1.6, which only proposes structures (129 atoms): 2,239 s on 8 vCPUs (AMD EPYC).", "a stretch of the search for the lowest path, which is many r²SCAN relaxations and elastic bands, in our DFT code (129 atoms): 877 s on one H100."]}